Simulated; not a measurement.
{"material": "Cc Cu₂GeSe₃(010) on Pm-3m SrTiO₃(110)", "family": "junctions of semiconductors and insulators", "design": {"substrate": "SrTiO3", "film": "Cu2GeSe3", "fit": 1}, "method": "One abrupt interface between two stoichiometric slabs in vacuum, at 0 K, with the film strained to the substrate. Indices are on the axes of each space group's standard setting. Each crystal was relaxed beforehand in r²SCAN+rVV10 in VASP. The learned potential PET-MAD ranked its faces and endings, and with D3 chose the arrangement, and but for magnetic metals and some other magnets set the film's thinning and inner displacements and each slab's far face, which DFT holds as they are. r²SCAN+rVV10 in our DFT code (PAW, 480 eV, dipole correction) relaxed up to 6 Å on each side of the interface, and the same atoms of each slab alone, for up to three pairs of endings. The values are those of the pair with the highest work of separation less the cost of its two cuts, which is the potential's less what the bare slabs gain in DFT. Band edges are those of the unstrained bulk crystals in HSE06, plus any spin–orbit shift from r²SCAN in VASP, lined up by the atoms' potentials in each slab's middle, and followed to the interface along any field there.", "check_against_measurements": {"summary": "The valence offsets were compared with published measurements on 103 pairs, whatever face was measured, and the conduction offsets on 40, many of them derived from measured gaps. They were 0.91 and 0.93 eV off (root mean square). Half of the valence offsets were within 0.38 eV, but 19 missed by over 1 eV, and the worst by 3.9 eV. Sorted afterwards, those with a face that is said to be made neutral by a partly filled plane, or with a warning of a field, did no better than predicting no change, and those with a gap of over 6 eV were about 1.2 eV off. The work and the dipole are unchecked. About a fifth of the library was added after this comparison: most of its magnets, ordered alloys and semimetals, every crystal of over 24 atoms, and those with Pr, Nd or a noble gas.", "properties": {"valence offset": {"bar": "missed, with a mean error in a change of 0.92 eV, against a bar of 0.35 and 1.76 for predicting no change", "least_change_taken_as_resolved": "0.95 eV"}, "conduction offset": {"bar": "missed, with a mean error in a change of 0.70 eV, against a bar of 0.35 and 1.42 for predicting no change", "least_change_taken_as_resolved": "0.95 eV"}}}, "known_limit": "Our DFT code often warns that a k-mesh, which is shifted off Γ, lacks the crystal's symmetry. For 107 bulk crystals with that warning, the HSE06 gaps were within 0.1 eV of VASP's. Its effect on the slabs is untested.", "warnings": ["Nothing tests how far the two crystals would react in time, or whether this interface could be grown. Other faces, endings or oxygen contents can give very different values."], "caution": "Some of these results are doubtful; see the notes after them.", "substrate": {"formula": "SrTiO3", "space_group": "Pm-3m", "lattice_lengths_A": [3.902, 3.902, 3.902], "face": "(110)", "cells_in_the_ending": 1, "outer_planes_before_relaxing": "O, SrTiO at 1.4 Å, O₂ at 2.8 Å (the cut goes through a plane of O₂, and leaves it partly filled, with O)", "on_the_relaxed_bare_face": "each element's outermost atom lies at a depth of 0.0 Å for O, 1.0 Å for Ti and 1.0 Å for Sr", "hse06_gap_eV": 3.34, "r2scan_rvv10_gap_without_spin_orbit_coupling_eV": 2.27, "spin_orbit_coupling_included": true, "bare_ionisation_energy_eV": 7.16, "bare_electron_affinity_eV": 3.83}, "film": {"formula": "Cu2GeSe3", "space_group": "Cc", "lattice_lengths_A": [6.754, 11.783, 6.797], "face": "(010)", "cells_in_the_ending": 1, "outer_planes_before_relaxing": "CuGeSe₂, Cu₂Se₂ at 1.9 Å", "on_the_relaxed_bare_face": "each element's outermost atom lies at a depth of 0.0 Å for Se, 0.8 Å for Ge and 0.9 Å for Cu", "note": "The lattice lengths are the unstrained crystal's, and the bare levels the strained film's.", "hse06_gap_eV": 0.48, "r2scan_rvv10_gap_without_spin_orbit_coupling_eV": 0.08, "spin_orbit_coupling_included": true, "bare_ionisation_energy_eV": 5.32, "bare_electron_affinity_eV": 4.84}, "fit": "1 cell of Cu₂GeSe₃(010) on 2 of SrTiO₃(110), with [001] along [1-11], in 43.1 Å² and 118 atoms; the film is strained by +0.1% and −0.8% in the plane and +0.2% along its normal", "values": {"valence_offset_eV": 2.87, "conduction_offset_eV": 0.02, "work_of_separation_J_per_m2": 1.06, "shortest_distance_across_A": 1.83, "interface_dipole_eV": 1.03, "alignment": "between types I and II, as the two conduction edges are nearly level"}, "standard_errors": {"valence_offset_eV": 0.2, "conduction_offset_eV": 0.2, "interface_dipole_eV": 0.2}, "definitions": {"valence_offset_eV": "The film's valence edge less the substrate's.", "conduction_offset_eV": "The film's conduction edge less the substrate's.", "work_of_separation_J_per_m2": "The energy to part the interface into two relaxed slabs, with the film still strained.", "shortest_distance_across_A": "The shortest distance between an atom of the substrate and one of the film.", "interface_dipole_eV": "How far joining raises the film's levels against the substrate's, from where a common vacuum level puts them.", "standard_errors": "Rough allowances for tied endings, a field in a slab, charge in r²SCAN's bands or a semimetal's gap on the k-mesh. They aren't statistical, and leave out the method's own error."}, "search": ["the learned potential PET-MAD, with D3's dispersion, relaxed 32 placings, and has a work of separation of 1.10 J/m² for this one", "SrTiO₃ ends, before relaxing and in one cell of its face, in O, SrTiO at 1.4 Å, O₂ at 2.8 Å (the cut goes through a plane of O₂, and leaves it partly filled, with O)", "Cu₂GeSe₃ ends, before relaxing and in one cell of its face, in CuGeSe₂, Cu₂Se₂ at 1.9 Å"], "other_endings": [], "bonding": "shortest distance across 1.83 Å (Ge–O, the film's atom first); contacts within 1.17 times their covalent radii and 0.7 Å of both atoms' shortest: Ge–O 2.3 per nm² at 1.83 Å, Cu–O 2.3 per nm² at 2.02 Å, Se–Sr 4.6 per nm² at 3.16–3.17 Å", "structure": {"cell_A": [[3.902, 5.518, 0.0], [-3.902, 5.518, 0.0], [0.0, 0.0, 56.0]], "symbols": "O Sr Ti O O O Sr Ti O O O Sr Ti O O O Sr Ti O O O Sr Ti O O O Sr Ti O O O Sr Ti O O O Sr Ti O O O Sr Ti O O O Sr Ti O O O Sr Ti O O O Sr Ti O O O Sr Ti O O O Sr Ti O O Se Se Cu Ge Cu Se Se Cu Ge Cu Se Se Se Se Cu Ge Cu Se Se Cu Ge Cu Se Se Se Se Cu Ge Cu Se Se Cu Ge Cu Se Se Se Se Cu Ge Cu Se Se Cu Ge Cu Se Se", "substrate_atoms": 70, "positions_from_the_learned_potential_A": [[1.95, 4.44, 6.85], [0.0, 0.07, 7.93], [1.95, 3.03, 7.88], [0.0, 2.6, 7.75], [-1.95, 6.72, 9.17], [1.95, 3.96, 9.43], [0.0, 2.79, 10.7], [-1.95, 5.58, 10.65], [0.0, 11.02, 10.66], [1.95, 4.14, 12.05], [-1.95, 6.9, 12.05], [0.0, 0.0, 13.43], [1.95, 2.76, 13.43], [-0.0, 2.76, 13.43], [-1.95, 6.9, 14.8], [1.95, 4.14, 14.8], [-0.0, 2.76, 16.18], [-1.95, 5.52, 16.18], [0.0, 0.0, 16.18], [1.95, 4.14, 17.56], [-1.95, 6.9, 17.56], [0.0, 0.0, 18.94], [1.95, 2.76, 18.94], [-0.0, 2.76, 18.94], [-1.95, 6.96, 20.45], [1.96, 4.2, 20.26], [-0.0, 2.78, 21.6], [-1.98, 5.55, 21.74], [0.01, 11.01, 21.73], [1.94, 3.86, 22.85], [-1.94, 6.5, 23.39], [-0.0, 10.89, 24.59], [1.95, 2.79, 24.32], [-0.01, 2.59, 24.26], [1.95, 4.08, 25.58], [-1.95, 4.44, 6.85], [0.0, 5.59, 7.93], [-1.95, 3.03, 7.88], [0.0, 8.12, 7.75], [1.95, 6.72, 9.17], [-1.95, 3.96, 9.43], [0.0, 8.31, 10.7], [1.95, 5.58, 10.65], [0.0, 5.5, 10.66], [-1.95, 4.14, 12.05], [1.95, 6.9, 12.05], [-0.0, 5.52, 13.43], [1.95, 8.28, 13.43], [-0.0, 8.28, 13.43], [1.95, 6.9, 14.8], [-1.95, 4.14, 14.8], [-0.0, 8.28, 16.18], [1.95, 5.52, 16.18], [-0.0, 5.52, 16.18], [-1.95, 4.14, 17.56], [1.95, 6.9, 17.56], [-0.0, 5.52, 18.94], [1.95, 8.28, 18.94], [-0.0, 8.28, 18.94], [1.96, 6.94, 20.44], [-1.95, 4.18, 20.29], [-0.01, 8.3, 21.6], [1.92, 5.5, 21.7], [0.01, 5.49, 21.72], [-1.94, 3.88, 22.92], [1.95, 6.51, 23.39], [0.0, 5.35, 24.58], [1.94, 8.21, 24.24], [0.02, 8.13, 24.25], [-1.94, 3.89, 25.78], [1.92, 4.22, 49.06], [-1.94, 4.27, 49.15], [0.0, 10.74, 48.25], [-0.02, 5.28, 48.37], [-1.97, 3.1, 47.05], [0.02, 7.12, 46.93], [-0.02, 1.63, 46.9], [1.97, 3.0, 46.97], [0.09, 0.25, 45.0], [-0.1, 5.74, 44.97], [1.92, 4.38, 44.97], [-1.98, 4.28, 44.96], [-0.01, 7.03, 42.97], [-0.04, 1.63, 42.97], [-2.05, 3.0, 42.96], [2.04, 2.98, 42.94], [-0.0, 0.2, 41.05], [1.95, 4.36, 41.02], [-1.96, 4.36, 41.01], [-0.01, 5.71, 40.98], [-1.86, 2.98, 39.09], [1.85, 3.0, 39.07], [-0.04, 7.15, 39.06], [-0.01, 1.51, 39.06], [1.94, 4.27, 37.06], [-2.0, 4.39, 37.06], [-0.1, 0.24, 37.05], [0.09, 5.74, 37.03], [-1.96, 2.96, 35.14], [-0.0, 7.12, 35.11], [-0.0, 1.6, 35.1], [1.95, 2.96, 35.07], [0.09, 0.22, 33.18], [-0.1, 5.75, 33.16], [1.91, 4.39, 33.15], [-1.96, 4.27, 33.15], [0.0, 7.05, 31.2], [-0.04, 1.63, 31.17], [-2.04, 3.01, 31.13], [2.05, 2.99, 31.11], [-0.02, 0.2, 29.24], [1.93, 4.37, 29.21], [-1.94, 4.39, 29.21], [0.0, 5.75, 29.21], [-1.95, 2.94, 27.34], [1.96, 2.93, 27.27], [0.02, 7.06, 27.24], [-0.01, 1.54, 27.28]], "relaxed_positions_A": [[1.95, 4.44, 6.85], [0.0, 0.07, 7.93], [1.95, 3.03, 7.88], [0.0, 2.6, 7.75], [-1.95, 6.72, 9.17], [1.95, 3.96, 9.43], [0.0, 2.79, 10.7], [-1.95, 5.58, 10.65], [0.0, 11.02, 10.66], [1.95, 4.14, 12.05], [-1.95, 6.9, 12.05], [0.0, 0.0, 13.43], [1.95, 2.76, 13.43], [0.0, 2.76, 13.43], [-1.95, 6.9, 14.8], [1.95, 4.14, 14.8], [0.0, 2.76, 16.18], [-1.95, 5.52, 16.18], [0.0, 0.0, 16.18], [1.95, 4.14, 17.56], [-1.95, 6.9, 17.56], [0.0, 0.0, 18.94], [1.95, 2.76, 18.94], [0.0, 2.76, 18.94], [-1.96, 6.96, 20.44], [1.95, 4.2, 20.25], [0.0, 2.77, 21.61], [-1.93, 5.55, 21.74], [-0.01, 11.01, 21.72], [1.94, 3.86, 22.85], [-1.95, 6.49, 23.38], [0.0, 10.87, 24.6], [1.95, 2.79, 24.32], [-0.01, 2.6, 24.25], [1.95, 4.09, 25.57], [-1.95, 4.44, 6.85], [0.0, 5.59, 7.93], [-1.95, 3.03, 7.88], [0.0, 8.12, 7.75], [1.95, 6.72, 9.17], [-1.95, 3.96, 9.43], [0.0, 8.31, 10.7], [1.95, 5.58, 10.65], [0.0, 5.5, 10.66], [-1.95, 4.14, 12.05], [1.95, 6.9, 12.05], [0.0, 5.52, 13.43], [1.95, 8.28, 13.43], [0.0, 8.28, 13.43], [1.95, 6.9, 14.8], [-1.95, 4.14, 14.8], [0.0, 8.28, 16.18], [1.95, 5.52, 16.18], [0.0, 5.52, 16.18], [-1.95, 4.14, 17.56], [1.95, 6.9, 17.56], [0.0, 5.52, 18.94], [1.95, 8.28, 18.94], [0.0, 8.28, 18.94], [1.95, 6.95, 20.44], [-1.96, 4.18, 20.28], [0.0, 8.3, 21.61], [1.97, 5.5, 21.7], [-0.01, 5.5, 21.71], [-1.94, 3.88, 22.92], [1.95, 6.5, 23.4], [-0.0, 5.34, 24.58], [1.95, 8.21, 24.25], [0.01, 8.14, 24.23], [-1.95, 3.9, 25.79], [1.92, 4.22, 49.05], [-1.94, 4.27, 49.15], [0.01, 10.74, 48.25], [-0.01, 5.28, 48.37], [-1.97, 3.1, 47.05], [0.03, 7.12, 46.93], [-0.02, 1.63, 46.9], [1.97, 3.0, 46.97], [0.09, 0.25, 44.99], [-0.09, 5.74, 44.97], [1.92, 4.38, 44.97], [-1.97, 4.28, 44.96], [-0.01, 7.03, 42.97], [-0.04, 1.63, 42.96], [-2.05, 3.0, 42.95], [2.04, 2.98, 42.94], [-0.0, 0.2, 41.04], [1.95, 4.36, 41.02], [-1.95, 4.36, 41.0], [-0.0, 5.72, 40.98], [-1.86, 2.98, 39.08], [1.86, 3.0, 39.07], [-0.04, 7.15, 39.06], [-0.01, 1.52, 39.06], [1.94, 4.27, 37.06], [-1.99, 4.39, 37.06], [-0.1, 0.24, 37.05], [0.09, 5.74, 37.03], [-1.95, 2.96, 35.14], [0.0, 7.12, 35.11], [-0.0, 1.6, 35.1], [1.95, 2.96, 35.07], [0.09, 0.22, 33.18], [-0.09, 5.76, 33.16], [1.91, 4.39, 33.15], [-1.96, 4.28, 33.15], [0.01, 7.04, 31.18], [-0.04, 1.63, 31.16], [-2.02, 3.0, 31.13], [2.05, 2.98, 31.11], [-0.04, 0.19, 29.23], [1.93, 4.34, 29.17], [-1.95, 4.4, 29.22], [0.02, 5.73, 29.2], [-1.96, 2.96, 27.35], [1.95, 2.92, 27.21], [0.03, 7.06, 27.23], [-0.03, 1.54, 27.28]], "largest_force_eV_per_A": 0.072}, "notes_on_the_results": {"warnings": ["The slab of SrTiO₃ carries a field, by which its levels are put 0.20 eV lower at the interface than in its middle. The values are less sure for that.", "SrTiO₃'s bare levels, and so the dipole, are those of its partly filled plane, and may be far from a real surface's. So may the line-up, where the crystals hardly bond.", "In r²SCAN's narrower gaps the two crystals' bands overlap, so charge that passes between them may make the offsets too small."]}, "run_times": ["structure search with the learned potential PET-MAD and D3 (118 atoms): 220 s on 16 vCPUs (AMD EPYC).", "r²SCAN+rVV10 potentials and edges of a bulk crystal in our DFT code, 2 runs (5 to 12 atoms): 4 to 21 s each on 16 vCPUs (AMD EPYC).", "HSE06 band edges of a bulk crystal in our DFT code, 2 runs (5 to 12 atoms): 5 to 28 s each on 16 vCPUs (AMD EPYC, Intel Xeon).", "r²SCAN+rVV10 relaxation of a slab in our DFT code, 3 runs (48 to 118 atoms): 66 to 720 s each on 16 vCPUs (AMD EPYC, Intel Xeon).", "r²SCAN+rVV10 single point of a slab in our DFT code, 3 runs (48 to 118 atoms): 42 to 456 s each on 16 vCPUs (AMD EPYC, Intel Xeon)."]}